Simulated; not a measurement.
{"formula": "Sc10Sn3As3", "space_group": "P-62m", "property": "Bader charges", "method": {"name": "r²SCAN, with Bader's analysis of the density", "program": "our DFT code", "known_error": "In our tests on over 100 crystals, our DFT code's and VASP's mean charges of an element differed by 0.01 e in the median, and by about 0.3 e at most, in perchlorates, where our DFT code's match a calculation with all the electrons."}, "notes": ["Sites are numbered by element in the order of the structure's list, and are given only where an element's atoms differ by 0.05 e or more.", "A Bader charge is not an oxidation state: in a salt it's usually smaller, and in an alloy it also counts how the atoms share the space.", "Our own script averages the atoms' charges, and gives any maximum of the density on a bond between two like atoms of a non-metal or metalloid to those atoms.", "Electrons between the atoms, as in an electride, count as an atom's unless the density has a maximum there.", "The values leave out spin–orbit coupling."], "caution": "The crystal's structure or ground state is in some doubt; see the notes after the results.", "values": {"mean_charges_e": {"Sc": 1.29, "Sn": -2.24, "As": -2.07}, "charges_of_unlike_sites_e": {"Sc1": 1.25, "Sc2": 1.28, "Sc3": 1.34}, "mean_basin_volumes_Å3": {"Sc": 14.0, "Sn": 36.2, "As": 31.5}}, "structure": {"cell": {"a": 8.185, "c": 5.909}, "sites": [["Sc", "3f", 0.2403, 0, 0], ["Sc", "3g", 0.7564, 0, 0.5], ["Sc", "4h", "1/3", "2/3", 0.2596], ["Sn", "3f", 0.6064, 0, 0], ["As", "3g", 0.3838, 0, 0.5]], "relaxed_in": "r²SCAN", "starting_structure": "a guess, made by putting other elements into a known structure and scaling its cell"}, "ground_state": {"method": "r²SCAN", "program": "our DFT code", "energy_above_hull_meV_per_atom": 48, "magnetic_order": "antiferromagnetic"}, "notes_on_the_results": {"notes": ["The remaining notes are on the crystal's structure and ground state.", "Only some starts reach its moments, and DFT often gives such a metal moments that the real one lacks, so this one's may not be real."]}, "run_times": {"this_property": ["Our DFT code, r²SCAN single point with Bader charges (16 atoms, 324 k-points, spin-polarised): 2.8 min on 16 vCPUs (Intel Xeon)."]}}